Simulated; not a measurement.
{"formula": "Y5Mn2Te2", "space_group": "Cmcm", "property": "magnetic ground state among collinear orders", "method": {"name": "r²SCAN+rVV10", "program": "dft", "known_error": "On metals of V to Ni other than oxides and halides in our tests, it told rightly whether a magnet has a net moment or is an antiferromagnet in 82 of 96, made strong magnets' net moments 14% too large on average, and gave moments to 13 of 22 that have no magnetic order. Its competing phases and elements may have used any of our builds. Put on one zero, their energies agreed within 0.13 meV per atom in nine of ten, but about one magnetic run in fifty ended in another state."}, "notes": ["The moments are spins alone, and a site's is that within a sphere whose radius is about 0.4 of its atom's shortest bond.", "A label such as Y1 counts that element's sites, in the structure's order.", "The values with spin–orbit coupling rest on a further run, with no atom moved and the spins started along c. All the others leave it out.", "Plain r²SCAN's moments in the antiferromagnetic metals that we tested were about right where the measured ones are large, but 1 to 2 μB too high where those are about 2 μB or less. Plain r²SCAN also gives moments, small or large, to many metals that have no magnetic order."], "caution": "Some of these results are doubtful; see the notes after them.", "structure": {"cell": {"a": 3.92, "b": 15.529, "c": 15.565}, "sites": [["Y", "4c", 0, 0.1066, 0.25], ["Y", "8f", 0, 0.247, 0.6178], ["Y", "8f", 0, 0.4661, 0.1115], ["Mn", "4c", 0, 0.3166, 0.25], ["Mn", "4c", 0, 0.9105, 0.25], ["Te", "8f", 0, 0.1154, 0.0376]], "relaxed_in": "r²SCAN+rVV10", "starting_structure": "a guess, made by putting other elements into another crystal's structure, and relaxing or resizing it with learned potentials"}, "values": {"magnetic_order": "antiferromagnetic", "kind_of_order_is_decided_in_this_method": true, "net_moment_μB_per_formula_unit": 0.0, "site_moments_μB": {"Y1": [0.17, -0.17], "Y2": [0.21, -0.21, 0.11, -0.11], "Y3": [0.15, -0.15, 0.03, -0.03], "Mn1": [3.5, -3.5], "Mn2": [3.53, -3.53]}, "with_spin_orbit": {"sizes_of_spin_moments_μB": {"Y": {"from": 0.03, "to": 0.21}, "Mn": 3.51}}, "without_it_on_the_same_k_points": {"sizes_of_spin_moments_μB": {"Y": {"from": 0.03, "to": 0.21}, "Mn": 3.51}}, "list_of_orders": [{"order": "the ground state's order (spins opposed in all of the Mn1–Mn2 pairs at 2.44 Å, none at 6.24 Å and half of the Mn2–Mn2 pairs at 8.36 Å)", "energy_meV_per_magnetic_atom": -33}, {"order": "spins opposed in all of the Mn1–Mn2 pairs at 2.44 Å, none at 6.24 Å and none of the Mn2–Mn2 pairs at 8.36 Å", "energy_meV_per_magnetic_atom": -19.7}, {"order": "spins opposed in all of the Mn1–Mn2 pairs at 2.44 Å, all at 6.24 Å and half of the Mn2–Mn2 pairs at 8.36 Å", "energy_meV_per_magnetic_atom": -17.9}, {"order": "spins opposed in all of the Mn1–Mn2 pairs at 2.44 Å, all at 6.24 Å and none of the Mn2–Mn2 pairs at 8.36 Å", "energy_meV_per_magnetic_atom": 0}]}, "ground_state": {"method": "r²SCAN+rVV10", "program": "dft", "energy_above_hull_meV_per_atom": 15}, "notes_on_the_results": {"notes": ["By their coarse meshes of k-points, the list's energies can be several meV off.", "Spins are opposed in all of the Mn1–Mn2 pairs at 2.44 Å. The pairs that Te bridges at over 140° are Y–Te–Y at 6.13 Å (142°), all opposed.", "This is the lowest state found from 20 collinear starts. The list's distances and energies, per Mn, are from rougher runs with fewer k-points, on the structure relaxed from parallel spins. With the two compared states relaxed and with the full k-points, this state lies 45 meV per Mn below the state that parallel spins led to. Some spins of a parallel start turned over by themselves, so there is no relaxed parallel state to compare with. The list leaves out further states, from −7.7 up.", "In its magnetic order, a distortion shifts atoms by up to 0.01 Å, which is averaged out in the structure that is given."]}}